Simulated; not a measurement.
{"material": "perovskite SrTiO₃ with 1 Na for Sr and 1 Nb for Ti in 8 formula units, with its cations in a quasi-random order, stress-free", "wanted": "its energy against competing phases", "series": ["perovskite SrTiO₃ with 1 Na for Sr and 1 M for Ti in 8 formula units, with its cations in a quasi-random order, stress-free: M changes", "perovskite SrTiO₃ with 1 Na for Sr in 8 formula units, made neutral, with its cations in a quasi-random order, stress-free: what makes it neutral changes", "perovskite SrTiO₃ with 1 M for Sr and 1 Nb for Ti in 8 formula units, with its cations in a quasi-random order, stress-free: M changes", "perovskite SrTiO₃ with n times 1 Na for Sr and 1 Nb for Ti, with its cations in a quasi-random order, stress-free: the share changes", "perovskite ATiO₃ with 1 Na for A and 1 Nb for Ti in 8 formula units, with its cations in a quasi-random order, stress-free: A changes"], "method": "Plane-wave PAW DFT in VASP 6.6.1 (a patched build, r10 and r13), at 0 K and without spin, in a neutral periodic cell, Sr₇NaTi₇NbO₂₄. It has a cutoff of 600 eV, mostly the GW potentials, a correction for Pulay stress, and 8 k-points, moved a quarter of a step off Γ. Its cations' order is the one in that cell whose pair correlations are nearest to a random alloy's. The learned potential PET-MAD searched for distortions from 34 shaken starts, and PBEsol relaxed its lowest 3 minima and went on from the lowest. Each functional relaxed the atoms and the lattice itself, and went on downhill wherever a vibration at Γ was unstable, alone or with a strain, whose stiffness was taken from the learned potential. So only distortions with this cell's period were tried. Each other phase has its own search and relaxations, in a cell and on a k-mesh of its own. HSE06's energies are for the r²SCAN+rVV10 structures, as PBEsol's on a fine k-mesh plus the hybrid's change from it on a coarse one.", "definitions": "A formula unit is that of the undoped host, SrTiO₃, with its share of any added or missing atoms. Energies have no zero-point or thermal part, and no surfaces. A cell's framework is the bonds of the cations on Ti's sites, up to 1.3 times each one's mean length. The cell counts as its phase while it keeps most of the ideal framework's bonds, gains few others, and keeps roughly its shape, so it may be tilted, distorted, or rebuilt around a dopant. Coordinations are Hoppe's effective ones. Other compounds of these elements, which weren't tried, may lie lower.", "known_errors": ["These energies have no check against measurements for such oxides.", "In four cases, finer k-meshes moved these energies by up to 1.5 meV per formula unit (6% of that difference), and HSE06's by up to 4 meV (1% of that one).", "A doped cell is one arrangement, and not an average over them. So the arrangement, and the cell's shape, can decide the sign of a change, and of a trend with the share.", "The learned potential slightly favours polar forms. Of the first 135 cells that were searched again from another seed, two ended lower, by 1 and 4 meV per formula unit. "], "a_formula_unit_could_split_into": {"perovskite SrTiO₃": 0.875, "perovskite NaNbO₃": 0.125}, "its energy over the compounds into which it could split, in meV per formula unit": {"r²SCAN+rVV10": 38.2, "PBEsol": 24.4, "LDA": 32.0, "HSE06": 29.8, "methods_agree_on_the_sign": "yes"}, "each_phase_in_r²SCAN+rVV10": {"perovskite": {"space_group": "Cm", "a_b_c_A": [3.906, 3.9, 3.906], "volume_per_formula_unit_A3": 59.5, "mean_bond_A_and_coordination": {"Sr": [2.723, 11.2], "Na": [2.721, 10.4], "Ti": [1.947, 5.8], "Nb": [1.969, 5.9]}, "framework's_bonds": {"ideal": 48, "lost": 0, "new": 0}, "largest_shift_from_an_ideal_site_A": 0.31, "HSE06_gap_eV": 3.42}, "perovskite SrTiO₃": {"space_group": "Cc", "a_b_c_A": [3.899, 3.899, 3.894], "volume_per_formula_unit_A3": 59.2, "mean_bond_A_and_coordination": {"Sr": [2.743, 11.7], "Ti": [1.949, 5.9]}, "framework's_bonds": {"ideal": 24, "lost": 0, "new": 0}, "largest_shift_from_an_ideal_site_A": 0.13, "HSE06_gap_eV": 3.49}, "perovskite NaNbO₃": {"space_group": "Cc", "a_b_c_A": [3.897, 3.897, 3.894], "volume_per_formula_unit_A3": 59.13, "mean_bond_A_and_coordination": {"Na": [2.442, 6.3], "Nb": [1.959, 5.4]}, "framework's_bonds": {"ideal": 24, "lost": 0, "new": 0}, "largest_shift_from_an_ideal_site_A": 0.4, "HSE06_gap_eV": 4.3}}, "run_times": ["a search with the learned potential PET-MAD, 3 runs (20 to 40 atoms): 82 to 265 s each on 16 vCPUs (AMD EPYC).", "PBEsol relaxation in VASP, 5 runs (40 atoms): 274 to 1,275 s each on 32 vCPUs (AMD EPYC, Intel Xeon).", "PBEsol forces on displaced atoms in VASP, 8 runs (40 atoms): 1,156 to 2,086 s each on 32 vCPUs (AMD EPYC, Intel Xeon).", "r²SCAN+rVV10 relaxation in VASP, 2 runs (40 atoms): 809 to 1,320 s each on 32 vCPUs (AMD EPYC, Intel Xeon).", "PBEsol permittivity and Born charges by perturbation theory in VASP, 2 runs (40 atoms): 1,342 to 2,196 s each on 32 vCPUs (AMD EPYC).", "r²SCAN+rVV10 forces on displaced atoms in VASP, 6 runs (40 atoms): 929 to 1,698 s each on 32 vCPUs (AMD EPYC).", "r²SCAN+rVV10 forces on a crystal that slides across the grid in VASP, 4 runs (20 to 40 atoms): 368 to 1,505 s each on 16 vCPUs (AMD EPYC, Intel Xeon).", "r²SCAN+rVV10 relaxation under constant forces in VASP, 7 runs (40 atoms): 804 to 1,972 s each on 32 vCPUs (AMD EPYC, Intel Xeon).", "r²SCAN+rVV10 levels on a fine mesh in VASP (40 atoms): 854 s on 32 vCPUs (AMD EPYC).", "PBEsol relaxation under constant forces in VASP, 2 runs (40 atoms): 531 to 849 s each on 32 vCPUs (Intel Xeon).", "PBEsol levels on a fine mesh in VASP, 2 runs (40 atoms): 556 to 776 s each on 32 vCPUs (AMD EPYC).", "LDA relaxation in VASP (40 atoms): 570 s on 32 vCPUs (AMD EPYC).", "LDA forces on displaced atoms in VASP, 3 runs (40 atoms): 442 to 1,130 s each on 32 vCPUs (AMD EPYC, Intel Xeon).", "LDA permittivity and Born charges by perturbation theory in VASP (40 atoms): 2,102 s on 32 vCPUs (Intel Xeon).", "LDA relaxation under constant forces in VASP, 2 runs (40 atoms): 714 to 1,141 s each on 32 vCPUs (AMD EPYC).", "LDA levels on a fine mesh in VASP (40 atoms): 615 s on 32 vCPUs (AMD EPYC).", "HSE06 single point in VASP, 3 runs (20 to 40 atoms): 344 to 1,221 s each on 32 vCPUs (AMD EPYC).", "dielectric-dependent hybrid single point in VASP (40 atoms): 954 s on 32 vCPUs (Intel Xeon).", "PBEsol relaxation in VASP, 6 runs (20 atoms): 125 to 316 s each on 16 vCPUs (AMD EPYC).", "PBEsol forces on displaced atoms in VASP, 4 runs (20 atoms): 785 to 1,289 s each on 16 vCPUs (AMD EPYC).", "r²SCAN+rVV10 relaxation in VASP, 4 runs (20 atoms): 293 to 1,272 s each on 16 vCPUs (AMD EPYC).", "PBEsol permittivity and Born charges by perturbation theory in VASP, 2 runs (20 atoms): 672 to 1,308 s each on 16 vCPUs (AMD EPYC).", "r²SCAN+rVV10 forces on displaced atoms in VASP, 7 runs (20 atoms): 474 to 840 s each on 16 vCPUs (AMD EPYC).", "LDA relaxation in VASP, 2 runs (20 atoms): 279 to 856 s each on 16 vCPUs (AMD EPYC).", "LDA forces on displaced atoms in VASP, 3 runs (20 atoms): 135 to 485 s each on 16 vCPUs (AMD EPYC).", "PBEsol levels on a fine mesh in VASP, 2 runs (20 atoms): 176 to 190 s each on 16 vCPUs (AMD EPYC)."]}